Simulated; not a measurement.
{"material": "P6₃/mmc Cd(0001) on P6₃/m Ba₄Ta₂O₉(0001)", "family": "metals on semiconductors and insulators", "design": {"substrate": "Ba4Ta2O9", "film": "Cd", "fit": 1}, "method": "One abrupt interface between two stoichiometric slabs in vacuum, at 0 K, with the film strained to the substrate. Indices are on the axes of each space group's standard setting. Each crystal was relaxed beforehand in r²SCAN+rVV10 in VASP. The learned potential PET-MAD ranked its faces and endings, and with D3 chose the arrangement, and but for magnetic metals and some other magnets set the film's thinning and inner displacements and each slab's far face, which DFT holds as they are. r²SCAN+rVV10 in our DFT code (PAW, 480 eV, dipole correction) relaxed up to 6 Å on each side of the interface, and the same atoms of each slab alone, for up to three pairs of endings. The values are those of the pair with the highest work of separation less the cost of its two cuts, which is the potential's less what the bare slabs gain in DFT. Band edges are those of the unstrained bulk crystals in HSE06, plus any spin–orbit shift from r²SCAN in VASP, lined up by the atoms' potentials in each slab's middle, and followed to the interface along any field there.", "check_against_measurements": {"summary": "The barriers were compared with published measurements on 249 pairs, whatever face was measured and with a pair's two barriers related by its measured gap, and were 0.45 eV off for electrons and 0.53 for holes (root mean square), with the largest misses on wide gaps. Their differences between two substrates under one metal beat predicting none, though for electrons only narrowly without the gaps of over 5 eV, but those between two metals on one substrate didn't: they were 0.44 eV off against 0.38, though 70% of those measured at 0.2 eV or more had the right sign. The works were compared with those of 62 pairs, mostly from liquid drops on ceramics or glass and then raised by 28% (the median by which the solid metals' calculated surface energies exceed their liquids' measured surface tensions), and were 0.76 J/m² too high on average, most of all on nitrides, SiC and diamond, and their differences were worse than predicting none (1.04 against 0.54 J/m²). The dipole is unchecked. Where two metals' barriers were calculated to differ by 0.65 eV or more, the measured difference was typically a third of that, so a ranking of metals is the calculation's, and may not hold in real contacts. The 25 electron barriers that were calculated at 0.6 eV or less, with 1.5 eV or more for holes, were 0.5 eV too low on average. About a fifth of the library was added after this comparison: most of its magnets, ordered alloys and semimetals, every crystal of over 24 atoms, and those with Pr, Nd or a noble gas. Eleven electron barriers with those metals, seven of them Cr's, were then 0.77 eV off, or 0.43 without Cr on BN, which was 2.2 eV too low. Three more were stopped unfinished.", "properties": {"electron barrier": {"bar": "missed, with an error in a change of substrate of 0.63 eV, against a bar of 0.40 and 1.31 for predicting no change", "least_change_taken_as_resolved": "0.65 eV"}, "hole barrier": {"bar": "missed, with an error in a change of substrate of 0.80 eV, against a bar of 0.40 and 1.71 for predicting no change", "least_change_taken_as_resolved": "0.8 eV"}}, "failed": {"a barrier's change between two metals on one substrate": "an error of 0.44 eV, against a bar of 0.40 and 0.38 for predicting no change", "work of separation": "an error in a change of 1.04 J/m², against a bar of 0.45 and 0.54 for predicting no change"}}, "known_limit": "Against measurements of liquid metals on crystals with a gap, this method's works of separation did worse than predicting no change. They are those of ideal, clean faces, and can be many times the measured ones, above all on diamond, SiC and nitrides.", "warnings": ["Only those faces of Ba₄Ta₂O₉ that have small cells were tried, so it may have one of lower energy.", "Nothing tests how far the two crystals would react in time, or whether this interface could be grown. Other faces, endings or oxygen contents can give very different values."], "caution": "Some of these results are doubtful; see the notes after them.", "substrate": {"formula": "Ba4Ta2O9", "space_group": "P6_3/m", "lattice_lengths_A": [6.069, 6.069, 16.417], "face": "(0001)", "cells_in_the_ending": 2, "outer_planes_before_relaxing": "Ba, O₆ at 1.8 Å, Ba₂ at 2.2 Å, Ta₂ at 2.6 Å", "on_the_relaxed_bare_face": "each element's outermost atom lies at a depth of 0.0 Å for Ba, 1.3 Å for O and 2.3 Å for Ta", "hse06_gap_eV": 5.6, "r2scan_rvv10_gap_without_spin_orbit_coupling_eV": 4.56, "spin_orbit_coupling_included": true, "bare_ionisation_energy_eV": 4.29, "bare_electron_affinity_eV": -1.31}, "film": {"formula": "Cd", "space_group": "P6_3/mmc", "lattice_lengths_A": [2.981, 2.981, 5.549], "face": "(0001)", "cells_in_the_ending": 1, "outer_planes_before_relaxing": "Cd, Cd at 2.8 Å", "note": "The lattice lengths are the unstrained crystal's, and the bare levels the strained film's.", "bare_work_function_eV": 4.0}, "fit": "8 cells of Cd(0001) on 2 of Ba₄Ta₂O₉(0001), with [11-20] along [11-20], in 63.8 Å² and 130 atoms; the film is strained by +1.8% and +1.8% in the plane and −4.1% along its normal", "values": {"electron_barrier_eV": 2.22, "hole_barrier_eV": 3.38, "work_of_separation_J_per_m2": 0.59, "shortest_distance_across_A": 2.26, "interface_dipole_eV": 3.09}, "standard_errors": {}, "definitions": {"electron_barrier_eV": "The substrate's conduction edge less the Fermi level.", "hole_barrier_eV": "The Fermi level less the substrate's valence edge.", "work_of_separation_J_per_m2": "The energy to part the interface into two relaxed slabs, with the film still strained.", "shortest_distance_across_A": "The shortest distance between an atom of the substrate and one of the film.", "interface_dipole_eV": "How far joining raises the film's levels against the substrate's, from where a common vacuum level puts them."}, "search": ["the learned potential PET-MAD, with D3's dispersion, relaxed 32 placings, and has a work of separation of 0.60 J/m² for this one", "Ba₄Ta₂O₉(0001) is made neutral by a partly filled outer plane, and ends, before relaxing and in 2 cells of its face, in Ba, O₆ at 1.8 Å, Ba₂ at 2.2 Å, Ta₂ at 2.6 Å", "Cd ends, before relaxing and in one cell of its face, in Cd, Cd at 2.8 Å"], "other_endings": [], "bonding": "shortest distance across 2.26 Å (Cd–O, the film's atom first); contacts within 1.17 times their covalent radii and 0.7 Å of both atoms' shortest: Cd–O 4.7 per nm² at 2.26–2.32 Å, Cd–Ba 9.4 per nm² at 3.47–4.12 Å", "structure": {"cell_A": [[6.069, 0.0, 0.0], [0.0, 10.513, 0.0], [0.0, 0.0, 50.4]], "symbols": "Ba O O O O O O Ba Ba Ta Ta Ba O O O Ba O O O Ta Ta Ba Ba O O O O O O Ba Ba O O O O O O Ba Ba Ta Ta Ba O O O Ba O O O Ta Ta Ba Ba O O O O O O Ba Ba O O O O O O Ba Ba Ta Ta Ba O O O Ba O O O Ta Ta Ba Ba O O O O O O Ba Cd Cd Cd Cd Cd Cd Cd Cd Cd Cd Cd Cd Cd Cd Cd Cd Cd Cd Cd Cd Cd Cd Cd Cd Cd Cd Cd Cd Cd Cd Cd Cd Cd Cd Cd Cd Cd Cd Cd Cd", "substrate_atoms": 90, "positions_from_the_learned_potential_A": [[0.04, 10.47, 6.75], [4.8, 9.13, 8.23], [2.01, 10.03, 8.07], [2.61, 7.18, 8.26], [1.55, 4.03, 8.28], [4.76, 4.54, 8.32], [5.71, 1.76, 8.23], [3.03, 1.91, 8.71], [0.04, 6.81, 8.58], [3.09, 8.76, 9.07], [6.05, 3.47, 9.09], [6.07, 0.0, 10.66], [1.6, 8.31, 10.53], [3.35, 10.29, 10.57], [4.21, 7.77, 10.56], [3.04, 5.26, 10.41], [4.61, 2.93, 10.61], [0.26, 5.0, 10.57], [1.18, 2.47, 10.6], [3.03, 8.76, 12.06], [-0.0, 3.5, 12.06], [3.03, 1.75, 12.51], [-0.0, 7.01, 12.51], [2.62, 7.12, 12.9], [4.66, 9.22, 12.9], [1.82, 9.94, 12.9], [5.65, 1.86, 12.9], [1.63, 3.97, 12.9], [4.85, 4.69, 12.9], [0.0, 0.0, 14.68], [3.03, 5.26, 14.68], [3.45, 3.39, 16.45], [1.4, 1.29, 16.45], [4.25, 0.57, 16.45], [0.42, 8.65, 16.45], [4.44, 6.55, 16.45], [1.21, 5.83, 16.45], [3.03, 8.76, 16.85], [-0.0, 3.5, 16.85], [3.03, 1.75, 17.3], [-0.0, 7.01, 17.3], [0.0, 0.0, 18.78], [4.49, 2.26, 18.78], [2.74, 0.23, 18.78], [1.87, 2.76, 18.78], [3.03, 5.26, 18.78], [1.46, 7.52, 18.78], [5.78, 5.49, 18.78], [4.9, 8.02, 18.78], [3.03, 1.75, 20.27], [-0.0, 7.01, 20.27], [3.03, 8.76, 20.72], [-0.0, 3.5, 20.72], [1.4, 1.29, 21.11], [4.25, 0.57, 21.11], [3.45, 3.39, 21.11], [4.44, 6.55, 21.11], [1.21, 5.83, 21.11], [0.42, 8.65, 21.11], [0.0, 0.0, 22.89], [3.03, 5.26, 22.89], [4.66, 9.22, 24.66], [1.82, 9.94, 24.66], [2.62, 7.12, 24.66], [1.63, 3.97, 24.66], [4.85, 4.69, 24.66], [5.65, 1.86, 24.66], [3.03, 1.75, 25.06], [-0.0, 7.01, 25.06], [3.03, 8.76, 25.48], [0.0, 3.5, 25.5], [6.07, 0.02, 27.07], [1.56, 8.25, 26.96], [3.29, 10.28, 27.02], [4.21, 7.78, 26.98], [3.04, 5.24, 26.96], [4.64, 2.98, 27.03], [0.3, 5.03, 26.98], [1.18, 2.5, 27.01], [3.01, 8.74, 28.44], [0.03, 3.54, 28.49], [3.04, 1.67, 29.01], [6.07, 7.09, 28.91], [2.65, 7.04, 29.21], [4.57, 9.27, 29.36], [1.71, 9.8, 29.33], [5.71, 1.93, 29.42], [1.69, 4.0, 29.29], [4.88, 4.74, 29.31], [3.05, 5.33, 30.93], [0.07, 0.67, 43.65], [4.63, 1.54, 40.93], [0.08, 0.67, 38.31], [4.69, 1.5, 35.67], [5.97, 1.62, 31.68], [4.62, 3.29, 43.65], [3.11, 4.17, 40.93], [4.63, 3.29, 38.31], [3.06, 4.26, 35.76], [4.66, 3.57, 33.42], [3.11, 0.67, 43.65], [1.59, 1.54, 40.93], [3.11, 0.67, 38.31], [1.57, 1.46, 35.68], [3.18, 1.0, 33.03], [1.59, 3.29, 43.65], [0.08, 4.17, 40.93], [1.59, 3.29, 38.31], [0.06, 4.21, 35.87], [1.48, 3.38, 33.4], [0.07, 5.92, 43.65], [4.63, 6.8, 40.93], [0.08, 5.92, 38.31], [4.6, 6.82, 35.6], [0.01, 7.06, 32.95], [4.62, 8.55, 43.65], [3.11, 9.43, 40.93], [4.63, 8.55, 38.31], [3.13, 9.49, 35.76], [4.68, 9.43, 31.64], [3.11, 5.92, 43.65], [1.59, 6.8, 40.93], [3.11, 5.92, 38.31], [1.53, 6.82, 35.64], [2.96, 7.89, 33.32], [1.59, 8.55, 43.65], [0.08, 9.43, 40.93], [1.59, 8.55, 38.31], [0.08, 9.43, 35.48], [1.45, 9.65, 31.62]], "relaxed_positions_A": [[0.04, 10.47, 6.75], [4.8, 9.13, 8.23], [2.01, 10.03, 8.07], [2.61, 7.18, 8.26], [1.55, 4.03, 8.28], [4.76, 4.54, 8.32], [5.71, 1.76, 8.23], [3.03, 1.91, 8.71], [0.04, 6.81, 8.58], [3.09, 8.76, 9.07], [6.05, 3.47, 9.09], [6.07, 0.0, 10.66], [1.6, 8.31, 10.53], [3.35, 10.29, 10.57], [4.21, 7.77, 10.56], [3.04, 5.26, 10.41], [4.61, 2.93, 10.61], [0.26, 5.0, 10.57], [1.18, 2.47, 10.6], [3.03, 8.76, 12.06], [0.0, 3.5, 12.06], [3.03, 1.75, 12.51], [0.0, 7.01, 12.51], [2.62, 7.12, 12.9], [4.66, 9.22, 12.9], [1.82, 9.94, 12.9], [5.65, 1.86, 12.9], [1.63, 3.97, 12.9], [4.85, 4.69, 12.9], [0.0, 0.0, 14.68], [3.03, 5.26, 14.68], [3.45, 3.39, 16.45], [1.4, 1.29, 16.45], [4.25, 0.57, 16.45], [0.42, 8.65, 16.45], [4.44, 6.55, 16.45], [1.21, 5.83, 16.45], [3.03, 8.76, 16.85], [0.0, 3.5, 16.85], [3.03, 1.75, 17.3], [0.0, 7.01, 17.3], [0.0, 0.0, 18.78], [4.49, 2.26, 18.78], [2.74, 0.23, 18.78], [1.87, 2.76, 18.78], [3.03, 5.26, 18.78], [1.46, 7.52, 18.78], [5.78, 5.49, 18.78], [4.9, 8.02, 18.78], [3.03, 1.75, 20.27], [0.0, 7.01, 20.27], [3.03, 8.76, 20.72], [0.0, 3.5, 20.72], [1.4, 1.29, 21.11], [4.25, 0.57, 21.11], [3.45, 3.39, 21.11], [4.44, 6.55, 21.11], [1.21, 5.83, 21.11], [0.42, 8.65, 21.11], [0.0, 0.0, 22.89], [3.03, 5.26, 22.89], [4.66, 9.22, 24.66], [1.82, 9.94, 24.66], [2.62, 7.12, 24.66], [1.63, 3.97, 24.66], [4.85, 4.69, 24.66], [5.65, 1.86, 24.66], [3.03, 1.75, 25.06], [0.0, 7.01, 25.06], [3.03, 8.76, 25.48], [0.0, 3.5, 25.51], [6.06, 0.03, 27.1], [1.56, 8.25, 26.96], [3.29, 10.28, 27.0], [4.21, 7.77, 26.98], [3.04, 5.23, 26.97], [4.64, 2.98, 27.03], [0.29, 5.03, 26.98], [1.18, 2.51, 27.01], [3.01, 8.74, 28.42], [0.02, 3.54, 28.49], [3.04, 1.69, 29.05], [6.06, 7.08, 28.9], [2.65, 7.06, 29.22], [4.59, 9.28, 29.32], [1.73, 9.83, 29.31], [5.72, 1.91, 29.4], [1.68, 4.02, 29.28], [4.87, 4.73, 29.32], [3.04, 5.33, 30.96], [0.07, 0.7, 43.62], [4.63, 1.58, 40.89], [0.07, 0.7, 38.28], [4.68, 1.49, 35.68], [5.98, 1.52, 31.67], [4.62, 3.33, 43.62], [3.11, 4.21, 40.89], [4.63, 3.33, 38.28], [3.07, 4.3, 35.63], [4.62, 3.37, 33.36], [3.1, 0.7, 43.62], [1.59, 1.58, 40.89], [3.11, 0.7, 38.28], [1.58, 1.48, 35.69], [3.16, 0.86, 33.07], [1.59, 3.33, 43.62], [0.07, 4.21, 40.89], [1.59, 3.33, 38.28], [0.06, 4.25, 35.73], [1.51, 3.25, 33.33], [0.07, 5.96, 43.62], [4.63, 6.83, 40.89], [0.07, 5.96, 38.28], [4.61, 6.85, 35.58], [0.05, 7.29, 33.0], [4.62, 8.59, 43.62], [3.11, 9.46, 40.89], [4.63, 8.59, 38.28], [3.12, 9.48, 35.78], [4.69, 9.43, 31.58], [3.1, 5.96, 43.62], [1.59, 6.83, 40.89], [3.11, 5.96, 38.28], [1.54, 6.85, 35.59], [3.03, 7.9, 33.32], [1.59, 8.59, 43.62], [0.07, 9.46, 40.89], [1.59, 8.59, 38.28], [0.08, 9.45, 35.51], [1.47, 9.6, 31.58]], "largest_force_eV_per_A": 0.047}, "notes_on_the_results": {"warnings": ["Ba₄Ta₂O₉'s bare levels, and so the dipole, are those of its partly filled plane, and may be far from a real surface's. So may the line-up, where the crystals hardly bond.", "The joined cell has rearranged, moving an atom of Cd in Cd by 2.0 Å, and another search could end elsewhere."]}, "run_times": ["structure search with the learned potential PET-MAD and D3 (130 atoms): 267 s on 16 vCPUs (AMD EPYC).", "r²SCAN+rVV10 potentials and edges of a bulk crystal in our DFT code (30 atoms): 9 s on 16 vCPUs (AMD EPYC).", "HSE06 band edges of a bulk crystal in our DFT code (30 atoms): 21 s on 60 vCPUs (AMD EPYC).", "r²SCAN+rVV10 relaxation of a slab in our DFT code, 3 runs (40 to 130 atoms): 30 to 1,166 s each on 16 vCPUs (AMD EPYC).", "r²SCAN+rVV10 single point of a slab in our DFT code (130 atoms): 482 s on 60 vCPUs (AMD EPYC).", "r²SCAN+rVV10 single point of a slab in our DFT code, 2 runs (40 to 90 atoms): 40 to 134 s each on 16 vCPUs (AMD EPYC, Intel Xeon)."]}